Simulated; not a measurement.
{"series": "Pairs of C on a site of Si with a defect on a site of Si in β-Si3N4, at the charge -1", "what_changes": "the partner", "about": "These values are gathered from the members' own records, and the series may have further members that aren't given here. A pair of members is compared in the methods that have both. The methods disagree on it if two put it in opposite orders, each by more than any stated margin, and it's otherwise too close to tell if one is within that margin. Signs are counted likewise. A percentage is null where the mean size is within the margin. Agreement between methods doesn't show that they're right.", "quantities": [{"quantity": "the relaxation volume with the Fermi level tied to the valence band's edge, in Å³", "methods_and_checks": ["Plane-wave PAW DFT, from supercells' stresses, with each method on its own lattice. Against measurements, and as a share of their mean size, HSE06 missed the volumes of 12 dopants in Si, Ge, GaAs and diamond by 20% on average, the pressure shifts of 16 levels in Si, Ge, GaAs and InP by 19%, and the traceless dipoles of 6 defects in Si and diamond by 26%, with every clear sign right. Most of those levels' shifts are largely the band's own. No other host was checked, and so no oxide or nitride."], "members": [{"member": "Al on a site of Si", "HSE06": -6.6, "DD-r²SCAN": -6.3, "r²SCAN": -6.1}, {"member": "B on a site of Si", "note": "In the search this pair lay above its separated parts at every Fermi level, so it isn't bound, and would last only while they can't move.", "HSE06": -18.3, "DD-r²SCAN": -17.7, "r²SCAN": -17.6}, {"member": "Ge on a site of Si", "HSE06": 0.0, "DD-r²SCAN": 0.0, "r²SCAN": 0.3}, {"member": "Hf on a site of Si", "HSE06": 6.1, "DD-r²SCAN": 6.3, "r²SCAN": 6.3}, {"member": "Mg on a site of Si", "HSE06": 4.9, "DD-r²SCAN": 4.9, "r²SCAN": 4.9}, {"member": "P on a site of Si", "HSE06": -5.5, "DD-r²SCAN": -5.4, "r²SCAN": -5.1}, {"member": "Ti on a site of Si", "HSE06": 2.5, "DD-r²SCAN": 2.8, "r²SCAN": 2.7}], "agreement": {"margin": 0.7, "all methods": {"on_each_member's_sign": {"agree": 6, "disagree": 0, "too_close_to_tell": 1}, "on_each_pair's_order": {"agree": 21, "disagree": 0}}, "DD-r²SCAN against HSE06": {"on_each_member's_sign": {"agree": 6, "disagree": 0, "too_close_to_tell": 1}, "on_each_pair's_order": {"agree": 21, "disagree": 0}, "mean_difference": 0.214, "mean_absolute_difference_as_percent_of_the_mean_size": 3.4, "mean_absolute_difference_in_changes_between_members_as_percent_of_their_mean_size": 2.5}, "r²SCAN against HSE06": {"on_each_member's_sign": {"agree": 6, "disagree": 0, "too_close_to_tell": 1}, "on_each_pair's_order": {"agree": 21, "disagree": 0}, "mean_difference": 0.329, "mean_absolute_difference_as_percent_of_the_mean_size": 5.2, "mean_absolute_difference_in_changes_between_members_as_percent_of_their_mean_size": 2.8}}}]}